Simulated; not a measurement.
{"formula": "K2LiPt2O6", "space_group": "C2/m", "property": "Bader charges", "method": {"name": "r²SCAN, with Bader's analysis of the density", "program": "our DFT code", "known_error": "In our tests on over 100 crystals, our DFT code's and VASP's mean charges of an element differed by 0.01 e in the median, and by about 0.3 e at most, in perchlorates, where our DFT code's match a calculation with all the electrons."}, "notes": ["A Bader charge is not an oxidation state: in a salt it's usually smaller, and in an alloy it also counts how the atoms share the space.", "Our own script averages the atoms' charges, and gives any maximum of the density on a bond between two like atoms of a non-metal or metalloid to those atoms.", "Electrons between the atoms, as in an electride, count as an atom's unless the density has a maximum there.", "The values leave out spin–orbit coupling.", "The remaining notes are on the crystal's structure and ground state.", "Without a U, r²SCAN can turn an insulating oxide or halide with moments into a metal.", "r²SCAN can give a metal moments that are too large, or that the real one lacks, and can choose the wrong order."], "caution": "The crystal's structure or ground state is in some doubt; see the notes after the results.", "values": {"mean_charges_e": {"K": 0.86, "Li": 0.91, "Pt": 1.65, "O": -0.99}, "mean_basin_volumes_Å3": {"K": 18.0, "Li": 3.1, "Pt": 12.7, "O": 13.7}}, "structure": {"cell": {"a": 5.296, "b": 9.349, "c": 6.247, "beta": 104.93}, "sites": [["K", "4g", 0, 0.16, 0], ["Li", "2c", 0, 0, 0.5], ["Pt", "4h", 0, 0.3354, 0.5], ["O", "4i", 0.3028, 0, 0.3273], ["O", "8j", 0.2255, 0.1771, 0.6691]], "relaxed_in": "r²SCAN", "starting_structure": "a guess, made by putting other elements into another crystal's structure, and relaxing or resizing it with learned potentials"}, "ground_state": {"method": "r²SCAN", "program": "our DFT code", "energy_above_hull_meV_per_atom": 6, "magnetic_order": "ferromagnetic", "kind_of_order_is_decided_in_this_method": false}, "notes_on_the_results": {"notes": ["The remaining notes are on the crystal's structure and ground state.", "The magnetic order is undecided, since the lowest states are too close to rank with confidence.", "The ground state's Fermi level lies about 0.4 eV below a gap of about 2.0 eV, with 1 hole between them for every 11 atoms.", "The moments vanish in a run with spin–orbit coupling, so the magnetic order that is given may exist only without it."]}, "run_times": {"this_property": ["Our DFT code, r²SCAN single point with Bader charges (11 atoms, 640 k-points, spin-polarised): 67 s on 16 vCPUs (Intel Xeon)."]}}